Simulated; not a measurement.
{"material": "C2/m Sb₂AsS₂(20-1) on P-3m1 BaMg₂Bi₂(10-11)", "family": "junctions of semiconductors and insulators", "design": {"substrate": "BaMg2Bi2", "film": "Sb2AsS2", "fit": 1}, "method": "One abrupt interface between two stoichiometric slabs in vacuum, at 0 K, with the film strained to the substrate. Indices are on the axes of each space group's standard setting. Each crystal was relaxed beforehand in r²SCAN+rVV10 in VASP. The learned potential PET-MAD ranked its faces and endings, and with D3 chose the arrangement, and but for magnetic metals and some other magnets set the film's thinning and inner displacements and each slab's far face, which DFT holds as they are. r²SCAN+rVV10 in our DFT code (PAW, 480 eV, dipole correction) relaxed up to 6 Å on each side of the interface, and the same atoms of each slab alone, for up to three pairs of endings. The values are those of the pair with the highest work of separation less the cost of its two cuts, which is the potential's less what the bare slabs gain in DFT. Band edges are those of the unstrained bulk crystals in HSE06, plus any spin–orbit shift, lined up by the atoms' potentials in each slab's middle, and followed to the interface along any field there. The spin–orbit shifts of BaMg₂Bi₂ are HSE06's own, on that build. They're how far the whole zone's edges move, against the mean potential, when the coupling is turned on. The spin–orbit shifts of Sb₂AsS₂ are from r²SCAN in VASP.", "check_against_measurements": {"summary": "The valence offsets were compared with published measurements on 103 pairs, whatever face was measured, and the conduction offsets on 40, many of them derived from measured gaps. They were 0.91 and 0.93 eV off (root mean square). Half of the valence offsets were within 0.38 eV, but 19 missed by over 1 eV, and the worst by 3.9 eV. Sorted afterwards, those with a face that is said to be made neutral by a partly filled plane, or with a warning of a field, did no better than predicting no change, and those with a gap of over 6 eV were about 1.2 eV off. The work and the dipole are unchecked. About a fifth of the library was added after this comparison: most of its magnets, ordered alloys and semimetals, every crystal of over 24 atoms, and those with Pr, Nd or a noble gas.", "properties": {"valence offset": {"bar": "missed, with a mean error in a change of 0.92 eV, against a bar of 0.35 and 1.76 for predicting no change", "least_change_taken_as_resolved": "0.95 eV"}, "conduction offset": {"bar": "missed, with a mean error in a change of 0.70 eV, against a bar of 0.35 and 1.42 for predicting no change", "least_change_taken_as_resolved": "0.95 eV"}}}, "known_limit": "Our DFT code often warns that a k-mesh, which is shifted off Γ, lacks the crystal's symmetry. For 107 bulk crystals with that warning, the HSE06 gaps were within 0.1 eV of VASP's. Its effect on the slabs is untested.", "warnings": ["Nothing tests how far the two crystals would react in time, or whether this interface could be grown. Other faces, endings or oxygen contents can give very different values."], "caution": "Some of these results are doubtful; see the notes after them.", "substrate": {"formula": "BaMg2Bi2", "space_group": "P-3m1", "lattice_lengths_A": [4.86, 4.86, 8.248], "face": "(10-11)", "cells_in_the_ending": 1, "outer_planes_before_relaxing": "Mg, BaBi at 1.0 Å, Bi at 1.3 Å, Mg at 2.2 Å", "on_the_relaxed_bare_face": "each element's outermost atom lies at a depth of 0.0 Å for Mg, 0.3 Å for Bi and 0.6 Å for Ba", "hse06_gap_eV": 0.49, "r2scan_rvv10_gap_without_spin_orbit_coupling_eV": 1.05, "spin_orbit_coupling_included": true, "bare_ionisation_energy_eV": 3.26, "bare_electron_affinity_eV": 2.78}, "film": {"formula": "Sb2AsS2", "space_group": "C2/m", "lattice_lengths_A": [10.871, 3.943, 12.561], "face": "(20-1)", "cells_in_the_ending": 1, "outer_planes_before_relaxing": "Sb₂AsS, S at 0.5 Å, SbAsS₂ at 2.6 Å, Sb at 2.9 Å", "on_the_relaxed_bare_face": "each element's outermost atom lies at a depth of 0.0 Å for Sb, 0.2 Å for S and 0.2 Å for As", "note": "The lattice lengths are the unstrained crystal's, and the bare levels the strained film's.", "hse06_gap_eV": 0.61, "r2scan_rvv10_gap_without_spin_orbit_coupling_eV": 0.35, "spin_orbit_coupling_included": true, "bare_ionisation_energy_eV": 4.51, "bare_electron_affinity_eV": 3.91}, "fit": "3 cells of Sb₂AsS₂(20-1) on 3 of BaMg₂Bi₂(10-11), with [010] along [1-10-1], in 135.0 Å² and 240 atoms; the film is strained by +3.5% and −3.5% in the plane and +0.3% along its normal", "values": {"valence_offset_eV": null, "conduction_offset_eV": null, "work_of_separation_J_per_m2": 0.54, "shortest_distance_across_A": 2.62, "interface_dipole_eV": null, "alignment": null}, "standard_errors": {}, "definitions": {"valence_offset_eV": "The film's valence edge less the substrate's.", "conduction_offset_eV": "The film's conduction edge less the substrate's.", "work_of_separation_J_per_m2": "The energy to part the interface into two relaxed slabs, with the film still strained.", "shortest_distance_across_A": "The shortest distance between an atom of the substrate and one of the film.", "interface_dipole_eV": "How far joining raises the film's levels against the substrate's, from where a common vacuum level puts them."}, "search": ["the learned potential PET-MAD, with D3's dispersion, relaxed 32 placings, and has a work of separation of 0.56 J/m² for this one", "BaMg₂Bi₂ ends, before relaxing and in one cell of its face, in Mg, BaBi at 1.0 Å, Bi at 1.3 Å, Mg at 2.2 Å", "Sb₂AsS₂ ends, before relaxing and in one cell of its face, in Sb₂AsS, S at 0.5 Å, SbAsS₂ at 2.6 Å, Sb at 2.9 Å"], "other_endings": [], "bonding": "shortest distance across 2.62 Å (S–Mg, the film's atom first); contacts within 1.17 times their covalent radii and 0.7 Å of both atoms' shortest: S–Mg 1.5 per nm² at 2.62–2.79 Å, As–Mg 0.7 per nm² at 2.83 Å, Sb–Mg 0.7 per nm² at 3.22 Å, S–Ba 2.2 per nm² at 3.36–3.41 Å, As–Ba 1.5 per nm² at 3.49–3.73 Å, Sb–Ba 3.0 per nm² at 3.60–4.10 Å", "structure": {"cell_A": [[-7.291, -9.26, 0.0], [7.291, -9.26, 0.0], [0.0, 0.0, 60.48]], "symbols": "Mg Bi Ba Bi Mg Mg Bi Ba Bi Mg Mg Bi Ba Bi Mg Mg Bi Ba Bi Mg Mg Bi Ba Bi Mg Mg Bi Ba Bi Mg Mg Bi Ba Bi Mg Mg Bi Ba Bi Mg Mg Bi Ba Bi Mg Mg Bi Ba Bi Mg Mg Bi Ba Bi Mg Mg Bi Ba Bi Mg Mg Bi Ba Bi Mg Mg Bi Ba Bi Mg Mg Bi Ba Bi Mg Mg Bi Ba Bi Mg Mg Bi Ba Bi Mg Mg Bi Ba Bi Mg Sb S As Sb S S Sb As S Sb Sb S As Sb S S Sb As S Sb Sb S As Sb S S Sb As S Sb Sb S As Sb S S Sb As S Sb Sb S As Sb S S Sb As S Sb Sb S As Sb S S Sb As S Sb Sb S As Sb S S Sb As S Sb Sb S As Sb S S Sb As S Sb Sb S As Sb S S Sb As S Sb Sb S As Sb S S Sb As S Sb Sb S As Sb S S Sb As S Sb Sb S As Sb S S Sb As S Sb Sb S As Sb S S Sb As S Sb Sb S As Sb S S Sb As S Sb Sb S As Sb S S Sb As S Sb", "substrate_atoms": 90, "positions_from_the_learned_potential_A": [[-0.0, -4.36, 6.66], [4.86, -12.16, 6.95], [-0.0, -0.31, 7.24], [-0.0, -7.04, 7.48], [-2.43, -5.63, 8.38], [4.86, -11.74, 9.89], [-0.0, -0.99, 10.74], [-0.0, -7.65, 11.02], [-2.43, -5.07, 11.28], [0.0, -3.6, 12.11], [-0.0, -0.53, 13.69], [0.0, -8.32, 14.52], [-2.43, -5.74, 14.77], [-0.0, -3.16, 15.03], [4.86, -10.95, 15.86], [-0.0, -7.88, 17.44], [-2.43, -6.41, 18.27], [-0.0, -3.83, 18.52], [4.86, -10.5, 18.78], [-2.43, -9.04, 19.61], [-2.43, -5.97, 21.19], [0.0, -4.5, 22.02], [4.89, -11.18, 22.34], [-2.41, -8.63, 22.55], [-0.03, -7.1, 23.34], [-0.04, -4.0, 24.96], [4.83, -11.85, 25.79], [-2.29, -9.45, 26.44], [-0.08, -6.66, 26.23], [-2.62, -5.17, 26.99], [-2.43, -13.62, 6.66], [-4.86, -12.16, 6.95], [-2.43, -9.57, 7.24], [4.86, -7.04, 7.48], [2.43, -5.63, 8.38], [-4.86, -11.74, 9.89], [-2.43, -10.25, 10.74], [4.86, -7.65, 11.02], [2.43, -5.07, 11.28], [-2.43, -12.86, 12.11], [-2.43, -9.79, 13.69], [4.86, -8.32, 14.52], [2.43, -5.74, 14.77], [-2.43, -12.42, 15.03], [-4.86, -10.95, 15.86], [4.86, -7.88, 17.44], [2.43, -6.41, 18.27], [-2.43, -13.09, 18.52], [-4.86, -10.5, 18.78], [2.43, -9.04, 19.61], [2.43, -5.97, 21.19], [-2.43, -13.76, 22.02], [-4.88, -11.16, 22.39], [2.42, -8.6, 22.53], [4.89, -7.15, 23.28], [-2.47, -13.31, 24.98], [-4.89, -11.86, 25.91], [2.39, -9.28, 26.02], [4.88, -6.75, 26.2], [2.41, -5.31, 26.98], [2.43, -13.62, 6.66], [-0.0, -12.16, 6.95], [2.43, -9.57, 7.24], [-4.86, -7.04, 7.48], [-0.0, -14.89, 8.38], [0.0, -11.74, 9.89], [2.43, -10.25, 10.74], [-4.86, -7.65, 11.02], [-0.0, -14.33, 11.28], [2.43, -12.86, 12.11], [2.43, -9.79, 13.69], [-4.86, -8.32, 14.52], [-0.0, -15.0, 14.77], [2.43, -12.42, 15.03], [0.0, -10.95, 15.86], [-4.86, -7.88, 17.44], [0.0, -15.67, 18.27], [2.43, -13.09, 18.52], [-0.0, -10.5, 18.78], [0.0, -18.3, 19.61], [-0.0, -15.23, 21.19], [2.43, -13.76, 22.02], [-0.0, -11.19, 22.32], [-0.01, -17.87, 22.54], [-4.85, -7.19, 23.26], [2.55, -13.41, 24.9], [0.1, -12.0, 25.82], [7.17, -9.41, 26.95], [-4.77, -6.92, 26.12], [0.19, -14.73, 26.75], [-0.92, -1.79, 53.82], [-0.03, -5.39, 53.63], [3.74, -11.45, 53.61], [0.33, -8.12, 53.61], [2.92, -7.82, 53.33], [-0.47, -2.42, 51.48], [-0.29, -5.19, 51.22], [3.55, -11.14, 51.21], [0.07, -7.94, 51.19], [3.36, -8.44, 50.96], [-2.25, -3.26, 48.44], [1.06, -3.78, 48.19], [4.85, -9.82, 48.18], [1.41, -6.55, 48.17], [1.58, -9.32, 47.89], [-1.81, -3.86, 46.05], [0.78, -3.56, 45.77], [4.65, -9.54, 45.76], [1.14, -6.33, 45.75], [2.03, -9.93, 45.5], [-1.12, -1.64, 42.99], [-0.24, -5.25, 42.74], [3.55, -11.29, 42.73], [0.11, -8.02, 42.72], [2.71, -7.7, 42.44], [-0.68, -2.24, 40.6], [-0.52, -5.03, 40.32], [3.35, -11.01, 40.31], [-0.16, -7.8, 40.3], [3.16, -8.31, 40.05], [-2.42, -3.11, 37.54], [0.89, -3.63, 37.29], [4.68, -9.67, 37.27], [1.24, -6.4, 37.27], [1.42, -9.17, 36.99], [-1.97, -3.71, 35.14], [0.62, -3.41, 34.86], [4.48, -9.39, 34.85], [0.97, -6.18, 34.85], [1.86, -9.77, 34.6], [5.97, -10.76, 31.98], [-0.48, -5.04, 31.92], [3.3, -11.06, 31.73], [-0.17, -7.88, 31.95], [2.46, -7.57, 31.69], [-0.88, -2.09, 29.59], [-0.63, -4.97, 29.48], [3.11, -10.76, 29.29], [-0.34, -7.6, 29.53], [2.92, -8.03, 29.34], [-5.78, -7.96, 53.82], [-4.89, -11.57, 53.63], [6.18, -8.37, 53.61], [2.76, -5.04, 53.61], [-1.94, -13.99, 53.33], [-5.33, -8.59, 51.48], [-5.15, -11.37, 51.22], [5.98, -8.05, 51.21], [2.5, -4.85, 51.19], [-1.5, -14.62, 50.96], [-7.11, -9.44, 48.44], [-3.8, -9.95, 48.19], [-0.01, -15.99, 48.18], [-3.45, -12.73, 48.17], [4.01, -6.24, 47.89], [-6.67, -10.04, 46.05], [-4.08, -9.74, 45.77], [-0.21, -15.72, 45.76], [-3.72, -12.5, 45.75], [4.46, -6.84, 45.5], [-5.98, -7.82, 42.99], [-5.1, -11.42, 42.74], [5.98, -8.2, 42.73], [2.54, -4.94, 42.72], [-2.15, -13.88, 42.44], [-5.54, -8.42, 40.6], [-5.38, -11.2, 40.32], [5.78, -7.92, 40.31], [2.27, -4.71, 40.3], [-1.7, -14.48, 40.05], [0.01, -0.02, 37.54], [-3.97, -9.8, 37.29], [-0.18, -15.84, 37.27], [-3.62, -12.58, 37.27], [3.85, -6.09, 36.99], [0.46, -0.62, 35.14], [-4.24, -9.58, 34.86], [-0.38, -15.56, 34.85], [-3.89, -12.35, 34.85], [4.29, -6.69, 34.6], [1.05, -16.85, 32.15], [-5.31, -11.35, 31.88], [5.75, -8.06, 31.9], [2.32, -4.73, 32.03], [-2.4, -13.71, 31.7], [-5.79, -8.28, 29.72], [-5.42, -11.21, 29.39], [5.54, -7.65, 29.52], [2.03, -4.59, 29.47], [-2.09, -14.23, 29.27], [-3.35, -4.87, 53.82], [-2.46, -8.48, 53.63], [1.31, -14.54, 53.61], [-2.1, -11.21, 53.61], [0.49, -10.9, 53.33], [-2.9, -5.5, 51.48], [-2.72, -8.28, 51.22], [1.12, -14.22, 51.21], [-2.36, -11.03, 51.19], [0.93, -11.53, 50.96], [-4.68, -6.35, 48.44], [-1.37, -6.87, 48.19], [2.42, -12.91, 48.18], [-1.02, -9.64, 48.17], [-0.85, -12.41, 47.89], [-4.24, -6.95, 46.05], [-1.65, -6.65, 45.77], [2.22, -12.63, 45.76], [-1.29, -9.42, 45.75], [-0.4, -13.01, 45.5], [-3.55, -4.73, 42.99], [-2.67, -8.33, 42.74], [1.12, -14.37, 42.73], [-2.32, -11.11, 42.72], [0.28, -10.79, 42.44], [-3.11, -5.33, 40.6], [-2.95, -8.12, 40.32], [0.92, -14.1, 40.31], [-2.59, -10.89, 40.3], [0.73, -11.39, 40.05], [-4.85, -6.2, 37.54], [-1.54, -6.71, 37.29], [2.25, -12.75, 37.27], [-1.19, -9.49, 37.27], [-1.01, -12.26, 36.99], [-4.4, -6.8, 35.14], [-1.81, -6.5, 34.86], [2.05, -12.48, 34.85], [-1.46, -9.27, 34.85], [-0.57, -12.86, 34.6], [3.4, -13.71, 32.16], [-2.93, -8.18, 31.86], [0.81, -14.16, 31.77], [-2.48, -10.94, 31.86], [0.05, -10.53, 31.61], [-3.38, -5.26, 29.6], [-3.32, -7.8, 29.47], [0.57, -13.76, 29.34], [-2.79, -10.92, 29.4], [0.4, -11.08, 29.05]], "relaxed_positions_A": [[-0.0, -4.36, 6.66], [4.86, -12.16, 6.95], [-0.0, -0.31, 7.24], [-0.0, -7.04, 7.48], [-2.43, -5.63, 8.38], [4.86, -11.74, 9.89], [-0.0, -0.99, 10.74], [0.0, -7.65, 11.02], [-2.43, -5.07, 11.28], [0.0, -3.6, 12.11], [0.0, -0.53, 13.69], [0.0, -8.32, 14.52], [-2.43, -5.74, 14.77], [0.0, -3.16, 15.03], [4.86, -10.95, 15.86], [0.0, -7.88, 17.44], [-2.43, -6.41, 18.27], [0.0, -3.83, 18.52], [4.86, -10.5, 18.78], [-2.43, -9.04, 19.61], [-2.43, -5.97, 21.19], [0.0, -4.5, 22.02], [4.89, -11.17, 22.3], [-2.41, -8.63, 22.57], [-0.03, -7.11, 23.32], [-0.07, -3.99, 24.93], [4.83, -11.82, 25.83], [-2.33, -9.39, 26.36], [-0.07, -6.66, 26.25], [-2.59, -5.19, 26.9], [-2.43, -13.62, 6.66], [-4.86, -12.16, 6.95], [-2.43, -9.57, 7.24], [4.86, -7.04, 7.48], [2.43, -5.63, 8.38], [-4.86, -11.74, 9.89], [-2.43, -10.25, 10.74], [4.86, -7.65, 11.02], [2.43, -5.07, 11.28], [-2.43, -12.86, 12.11], [-2.43, -9.79, 13.69], [4.86, -8.32, 14.52], [2.43, -5.74, 14.77], [-2.43, -12.42, 15.03], [-4.86, -10.95, 15.86], [4.86, -7.88, 17.44], [2.43, -6.41, 18.27], [-2.43, -13.09, 18.52], [-4.86, -10.5, 18.78], [2.43, -9.04, 19.61], [2.43, -5.97, 21.19], [-2.43, -13.76, 22.02], [-4.88, -11.15, 22.33], [2.42, -8.59, 22.54], [4.89, -7.15, 23.27], [-2.47, -13.28, 24.94], [-4.91, -11.82, 25.9], [2.39, -9.29, 25.98], [4.86, -6.72, 26.21], [2.4, -5.28, 26.91], [2.43, -13.62, 6.66], [-0.0, -12.16, 6.95], [2.43, -9.57, 7.24], [-4.86, -7.04, 7.48], [-0.0, -14.89, 8.38], [0.0, -11.74, 9.89], [2.43, -10.25, 10.74], [-4.86, -7.65, 11.02], [0.0, -14.33, 11.28], [2.43, -12.86, 12.11], [2.43, -9.79, 13.69], [-4.86, -8.32, 14.52], [0.0, -15.0, 14.77], [2.43, -12.42, 15.03], [0.0, -10.95, 15.86], [-4.86, -7.88, 17.44], [0.0, -15.67, 18.27], [2.43, -13.09, 18.52], [0.0, -10.5, 18.78], [0.0, -18.3, 19.61], [0.0, -15.23, 21.19], [2.43, -13.76, 22.02], [-0.0, -11.18, 22.26], [0.0, -17.87, 22.57], [-4.85, -7.18, 23.28], [2.51, -13.35, 24.88], [0.06, -11.95, 25.79], [7.15, -9.37, 26.93], [-4.81, -6.89, 26.17], [0.14, -14.67, 26.68], [-0.95, -1.78, 53.86], [-0.06, -5.39, 53.67], [3.71, -11.45, 53.65], [0.3, -8.12, 53.65], [2.89, -7.82, 53.38], [-0.5, -2.41, 51.52], [-0.32, -5.19, 51.26], [3.52, -11.14, 51.25], [0.04, -7.94, 51.23], [3.32, -8.44, 51.0], [-2.28, -3.26, 48.48], [1.03, -3.78, 48.23], [4.82, -9.82, 48.22], [1.38, -6.55, 48.21], [1.55, -9.32, 47.93], [-1.84, -3.86, 46.09], [0.75, -3.56, 45.81], [4.62, -9.54, 45.8], [1.11, -6.33, 45.79], [1.99, -9.92, 45.54], [-1.15, -1.64, 43.03], [-0.27, -5.25, 42.78], [3.52, -11.28, 42.77], [0.08, -8.02, 42.76], [2.68, -7.7, 42.48], [-0.71, -2.24, 40.64], [-0.55, -5.03, 40.36], [3.32, -11.01, 40.35], [-0.19, -7.8, 40.34], [3.13, -8.3, 40.09], [-2.45, -3.11, 37.58], [0.86, -3.63, 37.33], [4.65, -9.67, 37.32], [1.21, -6.4, 37.31], [1.38, -9.17, 37.03], [-2.01, -3.71, 35.18], [0.58, -3.41, 34.9], [4.45, -9.39, 34.89], [0.94, -6.18, 34.89], [1.83, -9.77, 34.64], [5.97, -10.77, 31.94], [-0.48, -5.06, 31.9], [3.32, -11.11, 31.72], [-0.14, -7.81, 31.94], [2.46, -7.6, 31.69], [-0.89, -2.07, 29.55], [-0.61, -5.01, 29.44], [3.14, -10.84, 29.29], [-0.34, -7.6, 29.5], [2.91, -8.1, 29.34], [-5.81, -7.96, 53.86], [-4.92, -11.57, 53.67], [6.14, -8.36, 53.65], [2.73, -5.04, 53.65], [-1.97, -13.99, 53.38], [-5.36, -8.59, 51.52], [-5.18, -11.37, 51.26], [5.95, -8.05, 51.25], [2.47, -4.85, 51.23], [-1.54, -14.62, 51.0], [-7.14, -9.44, 48.48], [-3.83, -9.95, 48.23], [-0.04, -15.99, 48.22], [-3.48, -12.73, 48.21], [3.98, -6.24, 47.93], [-6.7, -10.04, 46.09], [-4.11, -9.73, 45.81], [-0.24, -15.72, 45.8], [-3.75, -12.5, 45.79], [4.42, -6.84, 45.54], [-6.01, -7.82, 43.03], [-5.13, -11.42, 42.78], [5.95, -8.2, 42.77], [2.51, -4.93, 42.76], [-2.18, -13.88, 42.48], [-5.57, -8.42, 40.64], [-5.41, -11.2, 40.36], [5.75, -7.92, 40.35], [2.24, -4.71, 40.34], [-1.74, -14.48, 40.09], [-0.02, -0.02, 37.58], [-4.0, -9.8, 37.33], [-0.21, -15.84, 37.32], [-3.65, -12.57, 37.31], [3.81, -6.08, 37.03], [0.42, -0.62, 35.18], [-4.28, -9.58, 34.9], [-0.41, -15.56, 34.89], [-3.92, -12.35, 34.89], [4.26, -6.69, 34.64], [1.02, -16.84, 32.12], [-5.31, -11.36, 31.86], [5.72, -8.07, 31.91], [2.35, -4.66, 32.02], [-2.38, -13.7, 31.7], [-5.82, -8.2, 29.7], [-5.39, -11.25, 29.33], [5.52, -7.67, 29.51], [2.06, -4.6, 29.42], [-2.06, -14.24, 29.25], [-3.38, -4.87, 53.86], [-2.49, -8.48, 53.67], [1.28, -14.54, 53.65], [-2.13, -11.21, 53.65], [0.46, -10.9, 53.38], [-2.93, -5.5, 51.52], [-2.75, -8.28, 51.26], [1.09, -14.22, 51.25], [-2.39, -11.03, 51.23], [0.89, -11.53, 51.0], [-4.71, -6.35, 48.48], [-1.4, -6.87, 48.23], [2.39, -12.9, 48.22], [-1.05, -9.64, 48.21], [-0.88, -12.41, 47.93], [-4.27, -6.95, 46.09], [-1.68, -6.65, 45.81], [2.19, -12.63, 45.8], [-1.32, -9.42, 45.79], [-0.44, -13.01, 45.54], [-3.58, -4.73, 43.03], [-2.7, -8.33, 42.78], [1.09, -14.37, 42.77], [-2.35, -11.11, 42.76], [0.25, -10.79, 42.48], [-3.14, -5.33, 40.64], [-2.98, -8.12, 40.36], [0.89, -14.1, 40.35], [-2.62, -10.88, 40.34], [0.7, -11.39, 40.09], [-4.88, -6.2, 37.58], [-1.57, -6.71, 37.33], [2.22, -12.75, 37.32], [-1.22, -9.49, 37.31], [-1.05, -12.26, 37.03], [-4.44, -6.8, 35.18], [-1.85, -6.5, 34.9], [2.02, -12.48, 34.89], [-1.49, -9.26, 34.89], [-0.6, -12.86, 34.64], [3.44, -13.77, 32.07], [-2.96, -8.16, 31.86], [0.82, -14.15, 31.77], [-2.48, -10.87, 31.83], [0.07, -10.56, 31.62], [-3.41, -5.23, 29.57], [-3.35, -7.78, 29.46], [0.61, -13.79, 29.33], [-2.77, -10.91, 29.35], [0.42, -11.1, 29.1]], "largest_force_eV_per_A": 0.025}, "notes_on_the_results": {"warnings": ["The comparison with measurements had no search of the whole zone, and took every spin–orbit shift from r²SCAN, so it doesn't test how the edges of BaMg₂Bi₂ are found here."], "why_null": "Values of valence_offset_eV, conduction_offset_eV, interface_dipole_eV and alignment that aren't known to be sound are left out."}, "run_times": ["structure search with the learned potential PET-MAD and D3 (240 atoms): 467 s on 16 vCPUs (AMD EPYC).", "r²SCAN+rVV10 potentials and edges of a bulk crystal in our DFT code, 2 runs (5 to 10 atoms): 4 to 7 s each on 16 vCPUs (AMD EPYC).", "HSE06 band edges of a bulk crystal in our DFT code, 2 runs (5 to 10 atoms): 9 to 13 s each on 16 vCPUs (AMD EPYC).", "r²SCAN+rVV10 relaxation of a slab in our DFT code, 3 runs (90 to 240 atoms): 156 to 1,014 s each on 16 vCPUs (AMD EPYC, Intel Xeon).", "r²SCAN+rVV10 single point of a slab in our DFT code, 3 runs (90 to 240 atoms): 49 to 587 s each on 16 vCPUs (AMD EPYC).", "HSE06 band edges of BaMg₂Bi₂, at listed points and over the zone, in our DFT code (5 atoms): 14 s on 16 vCPUs (Intel Xeon).", "HSE06 band edges of BaMg₂Bi₂ over the zone, without and with spin–orbit coupling, each started from r²SCAN, in our DFT code (5 atoms): 392 s on 16 vCPUs (Intel Xeon).", "HSE06 band edges of Sb₂AsS₂, at listed points and over the zone, in our DFT code (10 atoms): 22 s on 16 vCPUs (AMD EPYC)."]}